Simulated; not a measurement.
{"what": "One Ar atom of 25 eV hits bare Si(100), with buckled dimers (p(2×2)), after adding 8.5 F per nm², along the normal, as an ion from a plasma would", "aimed_at": "point 1 of an evenly scattered sequence", "series": "Other records change one of the energy, the projectile, the angle, the aim and the surface.", "method": "Born–Oppenheimer dynamics on r²SCAN forces from plane-wave PAW DFT in VASP, at a cutoff of 400 eV, with the PAW files Si_GW, H_GW, F_GW_new and Ar_GW, the Γ point, Gaussian smearing of 0.08 eV and no dipole correction. Our script moved the atoms by velocity Verlet, with a varying time step. The slab was relaxed in r²SCAN, to forces of 0.04 eV/Å, and starts at rest, with no thermal or zero-point motion. The Ar arrives as a neutral atom with 25 eV far from the surface, and stands for an ion that has been neutralised on its way in. The atoms at the slab's back are on weak springs, with friction and a mass of at least 16 daltons, so that they take up the shock as a deep solid would. Atoms over 6.1 Å to the side of the first contact have a weaker friction, which takes up what would have spread sideways, unless the projectile has touched them or they're off their sites. Spin-polarised states are tried as atoms come loose. They're also tried every 70 steps while a bond is broken. From 370 fs on, up to 32 more trials come every four steps while a recoil of B, C, N, O, S, Se, Mo or W that has been torn from its bonds has no moment, or has come back with a high spin (when a lower one is tried), and up to 20 of them every ten steps while a bond is broken and there's no spin. A torn recoil counts as loose. If a trial's state is lower, and the atom or group that gains the moment is loose, that gets the difference back as motion, having been pulled back by too high a state. Otherwise the difference is lost. Whatever comes clear of the slab is taken out of the cell, and its energy is corrected for the rest of its way by calculating it and the slab apart. The run ends 60 fs after the last atom had 1 eV or was on its way out, or at a limit of time or steps. It goes on for up to 510 fs after the hardest collision while a halogen, or a projectile heavier than He, is driven in and most of the energy is potential, since it may then rebound. If a bond has changed, an atom other than H is over 2 Å from its place, or the slab has gained or lost an atom, it's then relaxed with its back held, which is a sudden quench.", "surface": "The slab was cut from the bulk crystal, with 7 atomic layers and an H-capped back. The lowest 2 layers and their H are held. The p(2×2) buckling stands in for the real face's closely related c(4×2). The modified layer is the lowest of 7,767 structures that a search on learned potentials tried, of which r²SCAN+rVV10 in our DFT code relaxed and ranked the best. It needn't be the form that a plasma leaves. For this impact it was repeated sideways, to 2 times the area and thickened by 2.7 Å of its crystal. The cell is Si₁₄₄F₂₀H₃₂, over 236 Å², and 13.2 Å thick. Here only 64 atoms count as its back, and the rest are free. Before the impact, as judged by distance, 20 of the cell's 20 F atoms are already bonded to the host (as 12 SiF and 4 SiF₂).", "known_errors": "This is one trajectory, and no yield or mean. The first collision changes smoothly with the aim and the energy, but what leaves and what damage stays can change wholly with a shift of a few tenths of an Å, as a real surface's vibrations would bring. The surface is undamaged, where one under a plasma is soon disordered. The electrons stay in their ground state, so an ion's neutralisation energy and any heating of the electrons are left out. Along the part of its path that lies no more than 1 Å outside the slab, Lindhard and Scharff's formula puts the projectile's loss to them at 0.4 eV (2% of its energy), which is only a rough guide for so slow an atom. The usual cells' sizes and frictions were tested with the learned potential NEP89 and a ZBL repulsion, on 780 impacts of Ar at 25 to 75 eV on 13 surfaces, against cells of about 800 to 1,500 atoms, which for the amorphous ones were wider but no deeper. The projectile's fate was the same in 97%, and the energy that it kept differed by a mean 0.4% of the impact's. Where either cell lost an atom off its top, both lost as many in about 70%. The counts of broken bonds differed by 28% of their mean. This sort of impact hasn't been checked against measurements.", "depths": "Depths count down from the host's top, which is the highest atom of its own elements in the slab at rest, outside any loose molecule, and are negative above that. Bonds are judged by distance.", "first_atoms_near_the_line_of_flight_in_r²SCAN": [{"atom": "F", "depth_Å": -1.44, "off_the_line_by_Å": 0.78, "bonded_to": "1 Si", "its_shortest_bond_Å": 1.61, "Bader_charge_e": -0.84}, {"atom": "Si", "depth_Å": 0.07, "off_the_line_by_Å": 0.24, "bonded_to": "3 Si and 1 F", "its_shortest_bond_Å": 1.61, "Bader_charge_e": 0.86}, {"atom": "Si", "depth_Å": 4.05, "off_the_line_by_Å": 0.98, "bonded_to": "4 Si", "its_shortest_bond_Å": 2.33}, {"atom": "Si", "depth_Å": 5.37, "off_the_line_by_Å": 0.96, "bonded_to": "4 Si", "its_shortest_bond_Å": 2.34}], "outcome_in_r²SCAN": "The Ar is reflected, and keeps 0.24 eV (0.9% of its energy). Nothing else leaves within 517 fs. Once relaxed, atoms of the slab that have moved by over 1 Å: 2 Si and 1 F (the deepest began 5.4 Å beneath the host's top). The furthest move is 5.84 Å. Bonds between its remaining atoms that are broken: 2 Si–Si and 1 Si–F. New ones: 2 Si–Si and 1 Si–F (1.87 to 2.51 Å).", "the_trajectory_in_r²SCAN": {"fs": 517, "steps": 220, "the_projectile's_greatest_depth_Å": -0.89, "its_closest_approaches_Å": {"F": 1.62, "Si": 2.05}, "falls_to_a_lower_electronic_state": ["0.10 eV at 88 fs"], "what_came_clear": [{"what": "Ar", "through": "the top", "clear_after_fs": 295, "kinetic_energy_far_away_eV": 0.24, "degrees_from_the_normal": 3, "turned_by_degrees": 177, "cost_of_the_rest_of_its_way_when_taken_out_eV": 0.04}], "greatest_kinetic_energy_of_one_of_the_slab's_atoms_eV": {"Si": {"in_the_trajectory": 5.82, "from_a_head-on_collision_of_two_free_atoms": 24.24}, "F": {"in_the_trajectory": 12.7, "from_a_head-on_collision_of_two_free_atoms": 21.84}}, "where_the_energy_is_at_the_end_eV": {"the_motion_of_all_that_left": 0.24, "the_motion_of_all_that_stayed": 4.63, "potential_energy": 10.8, "taken_up_by_friction": 9.42, "lost_in_changes_of_electronic_state": 0.1, "lost_by_the_total's_error": -0.19}, "some_steps": {"columns": ["fs", "the projectile's depth, Å", "its kinetic energy, eV", "its nearest atom, Å", "the slab's kinetic energy, eV", "the potential energy, eV"], "rows": [[1.2, -4.58, 25.01, "F 3.23", 0.0, -0.01], [7.1, -3.93, 24.87, "F 2.61", 0.0, 0.13], [13.0, -3.28, 23.33, "F 2.02", 0.06, 1.59], [20.4, -2.57, 14.25, "F 1.62", 3.37, 7.37], [29.6, -1.97, 8.65, "F 2.23", 13.59, 2.7], [41.1, -1.42, 4.73, "Si 2.15", 13.4, 6.84], [68.4, -0.9, 0.15, "Si 2.36", 16.05, 8.71], [109.2, -1.07, 0.28, "F 3.44", 10.21, 13.42], [151.1, -1.46, 0.31, "F 3.06", 4.67, 18.2], [235.1, -2.4, 0.29, "F 3.00", 5.82, 15.58], [277.1, -2.9, 0.28, "F 3.52", 7.52, 12.82], [319.1, null, null, null, 5.43, 13.83], [487.1, null, null, null, 4.47, 11.47]]}}, "the_hardest_collision": {"about": "The step with the greatest force on the projectile, before anything had left. Its potential energy counts from the slab at rest and the projectile far away, and is a single point in each method on r²SCAN's structures. ", "fs": 20.4, "depth_Å": -2.57, "nearest_atom": "F", "distance_Å": 1.62, "r²SCAN_force_eV_per_Å": 23.7, "the_projectile's_kinetic_energy_eV": 14.25, "potential_energy_eV": {"r²SCAN": 7.37, "r²SCAN+rVV10": 7.27, "PBEsol": 6.98, "RPBE": 7.71}, "the_methods'_spread": "0.73 eV, which is 3% of the impact's energy"}, "afterwards": {"about": "The slab was relaxed in r²SCAN to forces of 0.07 eV/Å, which can leave a few tenths of an eV of strain. The lasting energy is that of this slab, and of each atom or group that was taken out, relaxed and at rest, over the untouched slab's and the free projectile's. The other methods' are single points on r²SCAN's structures. One k-point couples the damage to its periodic images, so each method's value includes +0.23 eV, by which a shifted 2×2 mesh changes r²SCAN's on the same structures.", "lasting_energy_eV (negative is downhill)": {"r²SCAN": 6.56, "r²SCAN+rVV10": 6.5, "PBEsol": 5.59, "RPBE": 6.06}, "methods_on_its_sign": "they agree", "starting_places_with_no_like_atom_within_1_Å": "2 Si and 1 F", "the_furthest_moves_of_over_1_Å": ["F from -0.51 0.59 1.44 to -3.34 3.39 -2.84", "Si from 3.46 -3.36 -3.97 to 2.59 -2.42 -3.42", "Si from 2.12 -2.00 -5.37 to 2.84 -2.72 -5.65"]}, "starting_structure": {"about": "36 atoms at and beneath the first contact, relaxed in r²SCAN. All places are in Cartesian Å, with x and y from the aim, and z from the host's top. The line of flight crosses x = y = 0 at z = 3.48.", "cell": [[10.872, 10.872, 0.0], [-10.872, 10.872, 0.0], [0.0, 0.0, 27.2]], "r²SCAN_gap_on_these_k-points_eV": 1.16, "atoms": ["F -3.06 -2.27 1.46", "F -0.88 -4.45 1.45", "F -0.51 0.59 1.44", "F 1.96 -1.88 1.44", "F -3.45 3.57 1.44", "F 4.38 1.16 1.37", "F 2.54 3.00 1.36", "F 0.88 4.66 0.47", "F -4.83 -0.50 0.47", "Si 1.97 3.58 0.00", "Si 4.96 0.59 0.00", "Si -5.91 0.59 0.00", "Si -0.13 0.21 -0.07", "Si 1.59 -1.50 -0.07", "Si -3.83 3.96 -0.07", "Si -2.82 -2.51 -0.11", "Si -1.13 -4.20 -0.11", "Si -1.92 -0.69 -1.28", "Si 0.76 2.02 -1.28", "Si 3.40 -0.62 -1.28", "Si -4.71 2.14 -1.28", "Si -4.64 -3.41 -1.28", "Si 3.52 4.78 -1.28", "Si 0.69 -3.30 -1.29", "Si -2.03 4.86 -1.29", "Si -3.31 0.73 -2.57", "Si -0.64 3.43 -2.57", "Si 2.12 -4.69 -2.57", "Si 4.81 -2.02 -2.57", "Si 2.14 0.76 -2.71", "Si -0.61 -1.99 -2.75", "Si -1.97 2.08 -3.97", "Si 0.77 -0.62 -4.05", "Si -1.97 -3.35 -4.07", "Si 3.46 2.08 -4.08", "Si -0.62 0.74 -5.37"]}, "run_times": ["r²SCAN relaxation in VASP (196 atoms): 2,515 s on 32 vCPUs (Intel Xeon).", "single points of a free atom or molecule in VASP, in several spin states (r²SCAN) (1 atoms): 32 s on 16 vCPUs (AMD EPYC).", "a leg of a r²SCAN trajectory in VASP, 5 runs (197 atoms): 3,428 to 7,484 s each on 32 vCPUs (AMD EPYC, Intel Xeon).", "single points in VASP (r²SCAN, r²SCAN+rVV10, PBEsol, RPBE), 3 runs (196 to 197 atoms): 532 to 807 s each on 32 vCPUs (AMD EPYC, Intel Xeon).", "single points of a free atom or molecule in VASP, in several spin states (r²SCAN, r²SCAN+rVV10, PBEsol, RPBE) (1 atoms): 54 s on 16 vCPUs (AMD EPYC).", "r²SCAN relaxation in VASP, after an impact (196 atoms): 3,433 s on 32 vCPUs (AMD EPYC).", "single point in VASP (r²SCAN), 2 runs (196 atoms): 856 to 891 s each on 32 vCPUs (AMD EPYC).", "r²SCAN single point in VASP, with Bader's charges by critic2 (196 atoms): 583 s on 32 vCPUs (AMD EPYC)."]}